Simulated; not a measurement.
{"material": "Ima2 Sr₂In₂O₅(100) on Pnma SrZrO₃(010)", "family": "junctions of semiconductors and insulators", "design": {"substrate": "SrZrO3", "film": "Sr2In2O5", "fit": 1}, "method": "One abrupt interface between two stoichiometric slabs in vacuum, at 0 K, with the film strained to the substrate. Indices are on the axes of each space group's standard setting. Each crystal was relaxed beforehand in r²SCAN+rVV10 in VASP. The learned potential PET-MAD ranked its faces and endings, and with D3 chose the arrangement, and but for magnetic metals and some other magnets set the film's thinning and inner displacements and each slab's far face, which DFT holds as they are. r²SCAN+rVV10 in our DFT code (PAW, 480 eV, dipole correction) relaxed up to 6 Å on each side of the interface, and the same atoms of each slab alone, for up to three pairs of endings. The values are those of the pair with the highest work of separation less the cost of its two cuts, which is the potential's less what the bare slabs gain in DFT. Band edges are those of the unstrained bulk crystals in HSE06, plus any spin–orbit shift from r²SCAN in VASP, lined up by the atoms' potentials in each slab's middle, and followed to the interface along any field there.", "check_against_measurements": {"summary": "The valence offsets were compared with published measurements on 103 pairs, whatever face was measured, and the conduction offsets on 40, many of them derived from measured gaps. They were 0.91 and 0.93 eV off (root mean square). Half of the valence offsets were within 0.38 eV, but 19 missed by over 1 eV, and the worst by 3.9 eV. Sorted afterwards, those with a face that is said to be made neutral by a partly filled plane, or with a warning of a field, did no better than predicting no change, and those with a gap of over 6 eV were about 1.2 eV off. The work and the dipole are unchecked. About a fifth of the library was added after this comparison: most of its magnets, ordered alloys and semimetals, every crystal of over 24 atoms, and those with Pr, Nd or a noble gas.", "properties": {"valence offset": {"bar": "missed, with a mean error in a change of 0.92 eV, against a bar of 0.35 and 1.76 for predicting no change", "least_change_taken_as_resolved": "0.95 eV"}, "conduction offset": {"bar": "missed, with a mean error in a change of 0.70 eV, against a bar of 0.35 and 1.42 for predicting no change", "least_change_taken_as_resolved": "0.95 eV"}}}, "known_limit": "Our DFT code often warns that a k-mesh, which is shifted off Γ, lacks the crystal's symmetry. For 107 bulk crystals with that warning, the HSE06 gaps were within 0.1 eV of VASP's. Its effect on the slabs is untested.", "warnings": ["Nothing tests how far the two crystals would react in time, or whether this interface could be grown. Other faces, endings or oxygen contents can give very different values."], "caution": "Some of these results are doubtful; see the notes after them.", "substrate": {"formula": "SrZrO3", "space_group": "Pnma", "lattice_lengths_A": [5.826, 8.203, 5.782], "face": "(010)", "cells_in_the_ending": 1, "outer_planes_before_relaxing": "Sr₂O₂, O₂ at 1.7 Å, Zr₂ at 2.1 Å, O₂ at 2.4 Å", "on_the_relaxed_bare_face": "each element's outermost atom lies at a depth of 0.0 Å for O, 0.2 Å for Sr and 2.0 Å for Zr", "hse06_gap_eV": 5.3, "r2scan_rvv10_gap_without_spin_orbit_coupling_eV": 4.28, "spin_orbit_coupling_included": true, "bare_ionisation_energy_eV": 5.28, "bare_electron_affinity_eV": -0.03}, "film": {"formula": "Sr2In2O5", "space_group": "Ima2", "lattice_lengths_A": [15.853, 6.059, 5.819], "face": "(100)", "cells_in_the_ending": 1, "outer_planes_before_relaxing": "InO, O₂ at 1.8 Å, Sr₂ at 2.3 Å (the cut goes through a plane of In₂O₂, and leaves it partly filled, with InO)", "on_the_relaxed_bare_face": "each element's outermost atom lies at a depth of 0.0 Å for In, 0.1 Å for O and 1.7 Å for Sr", "note": "The lattice lengths are the unstrained crystal's, and the bare levels the strained film's.", "hse06_gap_eV": 2.3, "r2scan_rvv10_gap_without_spin_orbit_coupling_eV": 1.4, "spin_orbit_coupling_included": true, "bare_ionisation_energy_eV": 5.98, "bare_electron_affinity_eV": 3.68}, "fit": "1 cell of Sr₂In₂O₅(100) on 1 of SrZrO₃(010), with [001] along [001], in 33.7 Å² and 104 atoms; the film is strained by −0.6% and −3.8% in the plane and +2.6% along its normal", "values": {"valence_offset_eV": -0.4, "conduction_offset_eV": -3.4, "work_of_separation_J_per_m2": 1.8, "shortest_distance_across_A": 2.0, "interface_dipole_eV": 0.3, "alignment": "staggered (type II), with the lower conduction edge in Sr₂In₂O₅ and the higher valence edge in SrZrO₃"}, "standard_errors": {"valence_offset_eV": 0.12, "conduction_offset_eV": 0.12, "interface_dipole_eV": 0.12}, "definitions": {"valence_offset_eV": "The film's valence edge less the substrate's.", "conduction_offset_eV": "The film's conduction edge less the substrate's.", "work_of_separation_J_per_m2": "The energy to part the interface into two relaxed slabs, with the film still strained.", "shortest_distance_across_A": "The shortest distance between an atom of the substrate and one of the film.", "interface_dipole_eV": "How far joining raises the film's levels against the substrate's, from where a common vacuum level puts them.", "standard_errors": "Rough allowances for tied endings, a field in a slab, charge in r²SCAN's bands or a semimetal's gap on the k-mesh. They aren't statistical, and leave out the method's own error."}, "search": ["the learned potential PET-MAD, with D3's dispersion, relaxed 32 placings of 2 pairs of endings, and has a work of separation of 1.97 J/m² for this one", "SrZrO₃ ends, before relaxing and in one cell of its face, in Sr₂O₂, O₂ at 1.7 Å, Zr₂ at 2.1 Å, O₂ at 2.4 Å", "Sr₂In₂O₅ ends, before relaxing and in one cell of its face, in InO, O₂ at 1.8 Å, Sr₂ at 2.3 Å (the cut goes through a plane of In₂O₂, and leaves it partly filled, with InO)"], "other_endings": ["in the same DFT with SrZrO₃ ending in O₂, Zr₂ at 0.3 Å, O₂ at 0.6 Å, Sr₂O₂ at 2.4 Å, which ranks 0.21 J/m² behind: valence offset +3.34 eV, conduction offset +0.33 eV, dipole +2.58 eV and work of separation 1.58 J/m², with a bare ionisation energy of 6.74 eV for SrZrO₃ and O–Zr nearest across (its joined cell's furthest atom, of O, moved 0.87 Å; less sure, for a field in a slab, next to no gap in the joined cell, states deep in a bare slab's gap and a rearranged bare slab)"], "bonding": "shortest distance across 2.00 Å (In–O, the film's atom first); contacts within 1.17 times their covalent radii and 0.7 Å of both atoms' shortest: In–O 3.0 per nm² at 2.00 Å, O–Sr 8.9 per nm² at 2.55–2.92 Å", "structure": {"cell_A": [[5.782, 0.0, 0.0], [0.0, 5.826, 0.0], [0.0, 0.0, 60.48]], "symbols": "O O Zr Zr O O Sr Sr O O O O Zr Zr O O Sr Sr O O O O Zr Zr O O Sr Sr O O O O Zr Zr O O Sr Sr O O O O Zr Zr O O Sr Sr O O In O O O Sr Sr O O In In O O Sr Sr O O In In O O O O Sr Sr O O In In O O Sr Sr O O In In O O O O Sr Sr O O In In O O Sr Sr O O In O", "substrate_atoms": 50, "positions_from_the_learned_potential_A": [[4.19, 1.31, 7.78], [4.48, 4.22, 7.77], [2.96, 2.94, 8.05], [5.71, 0.02, 8.05], [1.54, 4.45, 8.27], [1.35, 1.54, 8.27], [2.83, 0.13, 9.89], [0.06, 3.05, 9.89], [3.3, 2.83, 10.0], [5.37, 5.74, 10.0], [1.23, 1.67, 11.73], [1.67, 4.58, 11.73], [0.01, 5.81, 12.06], [2.88, 2.9, 12.06], [4.55, 4.15, 12.36], [4.12, 1.24, 12.36], [2.93, 5.65, 14.1], [5.75, 2.74, 14.1], [2.47, 3.02, 14.1], [0.42, 0.11, 14.1], [4.12, 1.24, 15.84], [4.55, 4.15, 15.84], [2.89, 2.91, 16.15], [0.0, 0.0, 16.15], [1.66, 4.59, 16.46], [1.23, 1.67, 16.46], [2.86, 0.18, 18.2], [0.04, 3.09, 18.2], [3.31, 2.81, 18.2], [5.36, 5.72, 18.2], [1.23, 1.67, 19.94], [1.66, 4.59, 19.94], [0.0, 0.0, 20.25], [2.89, 2.91, 20.25], [4.55, 4.15, 20.56], [4.12, 1.24, 20.56], [2.91, 5.64, 22.29], [5.75, 2.73, 22.3], [2.43, 3.02, 22.28], [0.45, 0.12, 22.27], [4.16, 1.29, 23.87], [4.49, 4.21, 23.88], [2.94, 2.91, 24.31], [5.71, 0.03, 24.42], [1.61, 4.52, 24.72], [1.28, 1.64, 24.78], [2.7, 0.13, 26.46], [0.24, 3.28, 26.44], [3.61, 2.74, 26.29], [5.16, 5.61, 26.31], [0.88, 5.27, 52.44], [0.88, 3.37, 52.71], [0.74, 0.22, 50.61], [3.51, 2.27, 50.46], [3.82, 5.76, 50.0], [1.03, 2.66, 50.28], [5.24, 4.16, 48.59], [2.34, 4.21, 48.56], [0.88, 5.62, 48.26], [3.77, 2.69, 48.41], [5.21, 1.24, 48.05], [2.34, 1.2, 47.96], [3.84, 5.48, 46.58], [0.95, 2.79, 46.58], [0.65, 5.18, 46.09], [3.55, 3.09, 46.09], [4.01, 2.35, 44.26], [1.12, 0.09, 44.26], [0.33, 2.05, 44.26], [3.22, 0.39, 44.26], [3.54, 3.09, 42.43], [0.65, 5.18, 42.43], [0.95, 2.78, 41.94], [3.84, 5.48, 41.94], [2.35, 1.2, 40.45], [5.24, 1.25, 40.45], [3.77, 2.68, 40.19], [0.88, 5.59, 40.19], [2.35, 4.16, 39.93], [5.24, 4.11, 39.93], [0.95, 2.57, 38.44], [3.84, 5.7, 38.44], [3.54, 2.27, 37.95], [0.66, 0.18, 37.95], [1.12, 5.26, 36.12], [4.01, 3.0, 36.12], [3.22, 4.96, 36.12], [0.33, 3.31, 36.12], [0.65, 0.17, 34.3], [3.54, 2.27, 34.3], [3.79, 5.67, 33.75], [1.05, 2.56, 33.88], [5.32, 3.93, 32.57], [2.35, 4.2, 32.02], [0.79, 5.54, 32.22], [3.81, 2.66, 31.98], [5.05, 0.95, 31.6], [2.2, 1.25, 31.88], [3.35, 5.59, 30.08], [0.82, 2.64, 30.24], [2.13, 1.21, 28.64], [4.32, 3.27, 29.89], [3.18, 2.89, 28.25], [1.67, 4.23, 28.43]], "relaxed_positions_A": [[4.19, 1.31, 7.78], [4.48, 4.22, 7.77], [2.96, 2.94, 8.05], [5.71, 0.02, 8.05], [1.54, 4.45, 8.27], [1.35, 1.54, 8.27], [2.83, 0.13, 9.89], [0.06, 3.05, 9.89], [3.3, 2.83, 10.0], [5.37, 5.74, 10.0], [1.23, 1.67, 11.73], [1.67, 4.58, 11.73], [0.01, 5.81, 12.06], [2.88, 2.9, 12.06], [4.55, 4.15, 12.36], [4.12, 1.24, 12.36], [2.93, 5.65, 14.1], [5.75, 2.74, 14.1], [2.47, 3.02, 14.1], [0.42, 0.11, 14.1], [4.12, 1.24, 15.84], [4.55, 4.15, 15.84], [2.89, 2.91, 16.15], [0.0, 0.0, 16.15], [1.66, 4.59, 16.46], [1.23, 1.67, 16.46], [2.86, 0.18, 18.2], [0.04, 3.09, 18.2], [3.31, 2.81, 18.2], [5.36, 5.72, 18.2], [1.23, 1.67, 19.94], [1.66, 4.59, 19.94], [0.0, 0.0, 20.25], [2.89, 2.91, 20.25], [4.55, 4.15, 20.56], [4.12, 1.24, 20.56], [2.92, 5.65, 22.27], [5.75, 2.73, 22.27], [2.43, 3.02, 22.29], [0.45, 0.12, 22.29], [4.14, 1.28, 23.9], [4.52, 4.19, 23.91], [2.94, 2.91, 24.29], [5.72, 0.04, 24.41], [1.63, 4.53, 24.73], [1.29, 1.65, 24.79], [2.73, 0.15, 26.41], [0.22, 3.29, 26.41], [3.61, 2.74, 26.3], [5.18, 5.62, 26.33], [0.88, 5.25, 52.44], [0.88, 3.36, 52.71], [0.73, 0.2, 50.62], [3.51, 2.25, 50.46], [3.81, 5.75, 50.0], [1.03, 2.64, 50.28], [5.24, 4.14, 48.59], [2.34, 4.2, 48.56], [0.88, 5.61, 48.26], [3.77, 2.68, 48.42], [5.21, 1.22, 48.06], [2.34, 1.18, 47.97], [3.84, 5.47, 46.59], [0.95, 2.77, 46.58], [0.65, 5.16, 46.09], [3.54, 3.07, 46.09], [4.01, 2.34, 44.26], [1.12, 0.07, 44.27], [0.33, 2.03, 44.26], [3.22, 0.38, 44.26], [3.54, 3.07, 42.44], [0.65, 5.16, 42.44], [0.95, 2.77, 41.94], [3.84, 5.47, 41.95], [2.34, 1.18, 40.45], [5.24, 1.23, 40.46], [3.77, 2.66, 40.2], [0.88, 5.57, 40.2], [2.35, 4.15, 39.94], [5.24, 4.09, 39.94], [0.95, 2.55, 38.45], [3.84, 5.68, 38.45], [3.54, 2.25, 37.96], [0.65, 0.16, 37.95], [1.12, 5.25, 36.13], [4.01, 2.99, 36.13], [3.22, 4.95, 36.13], [0.32, 3.29, 36.13], [0.65, 0.16, 34.3], [3.54, 2.25, 34.3], [3.78, 5.65, 33.74], [1.06, 2.54, 33.87], [5.31, 3.91, 32.58], [2.35, 4.2, 32.04], [0.78, 5.53, 32.22], [3.8, 2.65, 31.96], [5.03, 0.93, 31.62], [2.19, 1.25, 31.89], [3.35, 5.58, 30.06], [0.81, 2.61, 30.22], [2.13, 1.2, 28.66], [4.31, 3.25, 29.91], [3.17, 2.88, 28.25], [1.67, 4.22, 28.49]], "largest_force_eV_per_A": 0.037}, "notes_on_the_results": {"warnings": ["The slab of SrZrO₃ carries a field, by which its levels are put 0.31 eV higher at the interface than in its middle. The values are less sure for that.", "The slab of Sr₂In₂O₅ carries a field, by which its levels are put 0.71 eV lower at the interface than in its middle. The values are less sure for that.", "Alone, the slab of Sr₂In₂O₅ has states deep in its gap, as a face that isn't fully reconstructed does. Its bare levels, the dipole and the work may therefore be far from a real surface's, and so may the line-up where the crystals hardly bond.", "The joined cell has next to no gap in r²SCAN, so the offsets depend on how the states there are filled.", "The joined cell has rearranged, moving an atom of In in Sr₂In₂O₅ by 3.5 Å, and another search could end elsewhere.", "Alone, the slab of Sr₂In₂O₅ has rearranged, moving an atom of In by 3.2 Å, much as in the joined cell. Its bare levels are that slab's, and the work is measured against it."]}, "run_times": ["structure search with the learned potential PET-MAD and D3 (104 atoms): 416 s on 16 vCPUs (AMD EPYC).", "r²SCAN+rVV10 potentials and edges of a bulk crystal in our DFT code, 2 runs (18 to 20 atoms): 7 to 13 s each on 16 vCPUs (AMD EPYC).", "HSE06 band edges of a bulk crystal in our DFT code, 2 runs (18 to 20 atoms): 8 to 15 s each on 60 vCPUs (AMD EPYC).", "r²SCAN+rVV10 relaxation of a slab in our DFT code, 4 runs (50 to 104 atoms): 64 to 727 s each on 16 vCPUs (Intel Xeon).", "r²SCAN+rVV10 single point of a slab in our DFT code, 5 runs (50 to 104 atoms): 19 to 241 s each on 16 vCPUs (AMD EPYC, Intel Xeon).", "r²SCAN+rVV10 relaxation of a slab in our DFT code (104 atoms): 2,111 s on 16 vCPUs (Intel Xeon)."]}